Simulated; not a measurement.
{"formula": "YTiIr2", "space_group": "Fm-3m", "property": "orbital make-up of the electronic states", "method": {"name": "r²SCAN, with Löwdin's projections of the states", "program": "our DFT code", "known_error": "In our tests on 61 crystals, our DFT code and VASP agreed within 0.05 eV on a centre and 1 point on a share nine times in ten, but another choice of orbitals often changes a share by 10 to 60% of itself, and typically moves a centre by 0.1 eV, or by 0.3 for an early metal's d and 0.7 for a metal's p."}, "notes": ["Our DFT code projects the states on free atoms' orbitals, made orthogonal by Löwdin's method, and our own script averages over energy, so counts and shares are approximate.", "A shell's centre is the mean energy of the middle 80% of its filled states, over all its element's atoms, and its marks are the means around their 10% and 90% points. Its count includes its share of the bonds, so a formally empty shell has one too.", "Energies are from the Fermi level, and states are counted down to −12 eV, or −17 for Y 4d and Ti 3d. A shell may have gaps between its marks, so its centre is a mean and needn't be a level. Weight in a distant band can pull a mark far out, and the centre too.", "Densities of states are of both spins, and are converged to about 5%, except beside narrow peaks and in dips. Those at the Fermi level are averaged over about 0.1 eV, so beside a steep edge they take in its tail.", "The rest of the states lies in shells that aren't named, such as most elements' outer s, or in no orbital, as between the atoms. Most metals' empty p shells aren't projected on, so their neighbours' counts and shares take in part of that weight.", "The d shell of Y is wide enough to take in part of the neighbours' states, so its weight in the filled states and at the Fermi level can be too high.", "These states are calculated without spin–orbit coupling, which would split Ir 5d."], "caution": "The crystal's structure or ground state is in some doubt; see the notes after the results.", "structure": {"cell": {"a": 6.529}, "sites": [["Y", "4a", 0, 0, 0], ["Ti", "4b", 0.5, 0.5, 0.5], ["Ir", "8c", 0.25, 0.25, 0.25]], "relaxed_in": "r²SCAN", "starting_structure": "a guess, made by putting other elements into a known structure and scaling its cell"}, "values": {"filled_shells": {"Y 4d": {"electrons_per_atom": 2.3, "centre_eV": -3.67, "lower_mark_eV": -5.4, "upper_mark_eV": -1.3}, "Ti 3d": {"electrons_per_atom": 2.7, "centre_eV": -2.75, "lower_mark_eV": -4.8, "upper_mark_eV": -0.4}, "Ir 5d": {"electrons_per_atom": 8.0, "centre_eV": -3.3, "lower_mark_eV": -4.8, "upper_mark_eV": -1.7}}, "states_at_the_fermi_level_per_eV_per_atom": 0.81, "mean_states_per_eV_per_atom_in_ranges_from_the_fermi_level": {"−1.5 to 0 eV": 0.39, "−0.3 to 0 eV": 0.6, "0 to 0.3 eV": 1.08, "0 to 1.5 eV": 1.51}, "shares_at_the_fermi_level_percent": {"Ir 5d": 47, "Ti 3d": 37, "Y 4d": 7, "the rest": 9}, "states_at_the_fermi_level_per_eV_per_atom_of_its_element": {"Y 4d": 0.23, "Ti 3d": 1.19, "Ir 5d": 0.76}}, "ground_state": {"method": "r²SCAN", "program": "our DFT code", "energy_above_hull_meV_per_atom": 290, "magnetic_order": "ferromagnetic", "kind_of_order_is_decided_in_this_method": false}, "notes_on_the_results": {"notes": ["Within 1.5 eV of the Fermi level the density of states, per eV and atom and averaged over about 0.1 eV, is highest (2.23) at +0.90 eV. It stays above half of that from +0.18 to +1.33 eV. Within 1.5 eV of the Fermi level it is lowest (0.21) at −0.75 eV.", "The remaining notes are on the crystal's structure and ground state.", "The magnetic order is undecided, since the lowest states are too close to rank with confidence. DFT often gives a metal weak moments that the real one lacks, so this one's may not be real.", "The moments vanish in a run with spin–orbit coupling, so the magnetic order that is given may exist only without it."]}, "run_times": {"this_property": ["Our DFT code, r²SCAN single point with density of states, 2 runs (4 atoms, 17×17×17 k-mesh for the density of states, spin-polarised): 32 s (10×10×10 k-mesh) and 45 s (14×14×14 k-mesh) on 4 vCPUs (Intel Xeon)."]}}